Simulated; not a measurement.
{"reaction": "Zr(OH)2Cl2 + H2O → Zr(OH)3Cl + HCl", "what": "Protolysis in the gas: the OH of H2O takes the place of Cl on Zr, and that leaves with its H.", "about": "One reaction of two uncharged molecules in the gas. The first is a precursor for atomic layer or chemical vapour deposition, a fragment of one or the product of its earlier exchanges, and the other a co-reactant, etchant, by-product or radical that it may meet. Such reactions run where doses overlap, and are only analogues of those on a surface. The reaction was listed by rule, so the same pair may react faster in another way, and its molecules may never have been made. Each is taken as a monomer, though some, such as BH3 and many of Al's, dimerise. Formulas show which atoms are joined, and no multiple bonds.", "method": {"program": "PySCF 2.15.1, in Gaussian basis sets with density fitting. Elements beyond Kr have scalar-relativistic core potentials, and lighter ones no relativity.", "search": "The learned potential OrbMol-v2 searched each molecule's shapes, conformers and spins. It sought the path from random guesses with the bonds half made, and by drawing the free molecules together, and followed each saddle down on both sides. Isomers of one complex are taken to interconvert freely.", "structures": "The lowest few forms of each molecule and the lowest path's saddles were relaxed in ωB97X-D3(BJ), in def2-TZVP with def2-SVP on C and H. So were that path's intermediates, and the reactants' complex and the deepest one where the potential binds them by over 34 kJ/mol, in one whole spin. That functional also gave the harmonic vibrations (by finite differences), the dipoles, the Mayer bond orders and the Hirshfeld charges, whose free atoms are spherical, spin-restricted Hartree–Fock ones.", "energies": "Single points on those structures in def2-TZVPD, with no counterpoise correction. ωB97M-V is the main method, and each molecule has the spin that is lowest in it. Open shells are unrestricted, and so is a singlet saddle, pair's complex or molecule with a partly filled d shell, where ωB97X-D3(BJ) finds that lower. Those states were tested for stability only in that functional, from which the others start. The d⁰ molecules of Cr, Ru and Os were tested too, unless a doubt says otherwise, but are taken as open shells only where all four functionals prefer that by 8 kJ/mol or more, since exact exchange favours it. Other singlet molecules are restricted and untested. r²SCAN has no exact exchange, and usually puts barriers too low. Spin–orbit coupling is left out, but for the levels of free O, OH and halogen atoms, which are from separate first-order PBE0 runs in our DFT code.", "CCSD(T)": "On restricted Hartree–Fock orbitals with a frozen core, in def2-TZVPP, plus MP2's change on going to def2-QZVPP. It isn't extrapolated to a complete basis. Transition metals' outer s and p shells, and the d shells of Ga to Br and In to I, are correlated in these valence bases with no counterpoise correction, which overbinds their saddles and complexes (by up to 26 kJ/mol, or 39%, in a few tests in MP2).", "thermal_terms": "Ideal gases at 1 bar, of rigid rotors with unscaled harmonic vibrations, each in one conformer. The entropy of modes under about 100 cm⁻¹ is damped by Grimme's formula. All the methods share these terms.", "rates": "Transition-state theory from the free reactants over each saddle, with Eckart's tunnelling. That is in series with their meeting, as hard spheres 5 Å across, and with the products' parting, by detailed balance with such a meeting (or for a single product, with its falling apart at kT/h). They're forward rates, in the limit of high pressure, with any complex in a steady state. An error of 10 kJ/mol changes one eightfold at 300 °C. The shared entropies' error can be tenfold too, and isn't in the spread."}, "known_errors": ["Against measurements on small molecules, ωB97M-V missed three of our five marks. Its reaction enthalpies are off by 7 kJ/mol on average (8%) in 27 cases with no transition metal, which passed, and by 20 (24%) in 14 with one, which missed. Its 16 rates of abstraction are off threefold on average, which passed. Its 12 other rates are off twentyfold, and their changes between like cases by 106%, which missed. The worst are its only two of transition metals: Ti(NMe2)4 with NH3 is ten million times too slow, for no known reason, and Fe(CO)4 with H2, which changes spin, 20,000 times too fast. Its 20 activation energies are off by 7 kJ/mol (42%), which missed. In that order CCSD(T), which lacks that Ti case, is off by 6%, 16%, elevenfold, eightfold and 21%. Four more cases have no calculated rate. Nearly all the rates are of silanes and germanes, and none is of Mo, W, Ru, Rh or Ir, nor of an exchange between centres, a silylation, an addition to an oxo or a transfer of O.", "In 47 random cases with a rate, most of them small, a separate search from other random starts gave one over ten times higher in 1 (2%), by 300,000 times, and over ten times lower in 2.", "DFT refines only the potential's lowest saddle for a stage, unless that fails. "], "molecules": {"Zr(OH)2Cl2": {"spin": "singlet", "reacting_bonds": ["Zr–Cl 2.36 Å, order 1.00"], "charges_e": ["Zr +0.77"], "dipole_D": 3.94, "symmetry_number": 2}, "H2O": {"spin": "singlet", "reacting_bonds": ["H–O 0.96 Å, order 1.00"], "dipole_D": 2.05, "symmetry_number": 2}, "Zr(OH)3Cl": {"spin": "singlet", "reacting_bonds": ["Zr–O 1.91 Å, order 0.94"], "charges_e": ["Zr +0.83"], "dipole_D": 3.77, "symmetry_number": 3}, "HCl": {"spin": "singlet", "reacting_bonds": ["H–Cl 1.28 Å, order 0.99"], "dipole_D": 1.26, "symmetry_number": 1}}, "reaction_enthalpy_at_298_K_kJ_mol": {"ωB97M-V": 27.2, "PW6B95-D3(BJ)": 31.6, "PBE0-D3(BJ)": 34.8, "r²SCAN-D4": 32.5, "CCSD(T)": 28.8, "range": "7.6 kJ/mol, 25% of their mean size", "signs": "agree"}, "of_which_zero_point_kJ_mol": -9.9, "reaction_entropy_at_298_K_J_mol_K": 5.5, "ωB97M-V_reaction_free_energy_at_1_bar_kJ_mol": {"100 °C": 25.2, "200 °C": 24.4, "300 °C": 23.5, "400 °C": 22.5}, "paths": [{"whole_spin": "singlet", "tries": 276, "path": "The lowest found. A lower one may exist.", "stages": [{"saddle_between": "the reactants' complex and the products' complex, by descents in DFT", "imaginary_mode_cm-1": "300i", "enthalpy_over_the_free_reactants_at_298_K_kJ_mol": {"ωB97M-V": 17.8, "PW6B95-D3(BJ)": 23.1, "PBE0-D3(BJ)": 17.9, "r²SCAN-D4": 10.2, "CCSD(T)": 20.4, "range": "12.9 kJ/mol, 72% of their mean size", "signs": "agree"}, "of_which_zero_point_kJ_mol": -6.4, "entropy_at_298_K_J_mol_K": -141.6, "parting": ["Zr–Cl 2.89 Å, order 0.33", "H–O 1.44 Å, order 0.19"], "forming": ["Zr–O 2.05 Å, order 0.70", "H–Cl 1.40 Å, order 0.72"], "charge_on_the_first_reactants_atoms_e": 0.03, "structure_Å": "Zr 0.00 0.00 0.00; Cl 2.04 -0.54 -1.08; Cl -2.63 1.11 0.43; O -0.80 -1.69 0.38; H -1.38 -2.37 0.70; O 0.53 0.99 1.54; H 0.54 1.46 2.37; O -0.80 1.07 -1.55; H -2.00 1.33 -0.79; H -0.52 1.32 -2.43"}], "lowest_complexes_found": [{"what": "the reactants' complex", "enthalpy_over_the_free_reactants_at_298_K_kJ_mol": {"ωB97M-V": -61.2, "PW6B95-D3(BJ)": -56.1, "PBE0-D3(BJ)": -57.0, "r²SCAN-D4": -61.6, "range": "5.5 kJ/mol, 9% of their mean size", "signs": "agree"}, "entropy_at_298_K_J_mol_K": -142.1, "parting": ["Zr–Cl 2.41 Å, order 0.88", "H–O 0.97 Å, order 0.95"], "forming": ["Zr–O 2.38 Å, order 0.30", "H–Cl 2.62 Å, order 0.02"], "charge_on_the_first_reactants_atoms_e": -0.19}]}], "rates": {"°C": [100, 200, 300, 400], "log10_rate_constant_cm3_per_molecule_and_s": {"ωB97M-V": [-16.3, -15.7, -15.2, -14.8], "PW6B95-D3(BJ)": [-17.1, -16.2, -15.7, -15.2], "PBE0-D3(BJ)": [-16.4, -15.7, -15.2, -14.8], "r²SCAN-D4": [-15.3, -14.8, -14.5, -14.2], "CCSD(T)": [-16.7, -15.9, -15.4, -15.0], "range": [1.8, 1.4, 1.2, 1.0]}, "ωB97M-V_log10_chance_per_collision": [-7.1, -6.5, -6.0, -5.7], "ωB97M-V_limited_at_300_°C_by": "a saddle", "ωB97M-V_tunnelling_factor_at_the_highest_saddle": [1.0, 1.0, 1.0, 1.0]}, "run_times": ["search over shapes, conformers and spins, with the learned potential OrbMol-v2, 4 runs (2 to 8 atoms): 10 to 42 s each on 4 vCPUs (AMD EPYC, Intel Xeon).", "ωB97X-D3(BJ) relaxations and vibrations, and single points in four functionals, in PySCF, 2 runs (7 to 8 atoms): 121 to 267 s each on 8 vCPUs (AMD EPYC, Intel Xeon).", "ωB97X-D3(BJ) relaxations and vibrations, and single points in four functionals, in PySCF, 2 runs (2 to 3 atoms): 8 to 18 s each on 4 vCPUs (AMD EPYC).", "search for a reaction's path, with the learned potential OrbMol-v2, 2 runs (10 atoms): 274 to 402 s each on 16 vCPUs (AMD EPYC).", "ωB97X-D3(BJ) saddle search and vibrations, and single points in four functionals, in PySCF (10 atoms): 3,078 s on 8 vCPUs (AMD EPYC).", "ωB97X-D3(BJ) relaxation of a complex, its vibrations, and single points in four functionals, in PySCF (10 atoms): 841 s on 8 vCPUs (AMD EPYC).", "CCSD(T) in a triple-zeta basis, and MP2 in that and a quadruple-zeta one, in PySCF (10 atoms): 1,257 s on 16 vCPUs (AMD EPYC).", "CCSD(T) in a triple-zeta basis, and MP2 in that and a quadruple-zeta one, in PySCF, 2 runs (7 to 8 atoms): 506 to 731 s each on 8 vCPUs (AMD EPYC).", "CCSD(T) in a triple-zeta basis, and MP2 in that and a quadruple-zeta one, in PySCF, 2 runs (2 to 3 atoms): 4 to 5 s each on 4 vCPUs (AMD EPYC)."]}